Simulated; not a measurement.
{"property": "how strain changes a point defect's energies", "host": "germanium", "formula": "Ge", "defect": "an interstitial H paired with an interstitial O", "symbol": "H_i–O_i", "method": "Plane-wave PAW DFT, in a supercell of 256 sites with one k-point away from Γ, Gaussian smearing of 0.01 eV and no symmetry, at 0 K and without vibrations, dispersion or spin–orbit coupling. Each charge starts from its own lowest site, structure and spin, which a search of many sites, rebonded shapes and random moves had found in r²SCAN and HSE06, without strain and with an older build. HSE06 relaxed the atoms to 0.005 eV/Å without strain, and to 0.01 at each strain of the series. DD-r²SCAN and r²SCAN each moved the atoms again, without strain. Each method has its own lattice and elastic constants, and its cutoff's middle is 510 eV in HSE06, 570 eV in DD-r²SCAN and 570 eV in r²SCAN. DD-r²SCAN is a dielectric-dependent global hybrid on r²SCAN, whose 5.8% of exact exchange is the inverse of r²SCAN's optical permittivity. Each relaxed cell was searched for lower electronic states. A strained one starts from the unstrained structure and magnetic order, so another form may come lower under strain. Dipoles come from the stress less the perfect supercell's, averaged over the defect's own symmetry. Charged formation energies have Kumagai and Oba's correction, with r²SCAN's static permittivity and its slope in the strain. Their dipoles take the band edge's own slope, in place of the program's estimated offset.", "known_error": "Against measurements, and as a share of their mean size, HSE06 missed the volumes of 12 dopants in Si, Ge, GaAs and diamond by 20% on average, the pressure shifts of 16 levels in Si, Ge, GaAs and InP by 19%, and the traceless dipoles of 6 defects in Si and diamond by 26%, with every clear sign right. Most of those levels' shifts are largely the band's own. No other host was checked, and so no oxide or nitride.", "definitions": "Strain and stress are positive in tension. The conventional cell's a lies along x and its b in the plane of x and y, and tensors are listed as xx, yy, zz, yz, xz and xy. The elastic dipole is minus the formation energy's slope in the strain, with the atoms' chemical potentials fixed. The relaxation volume is that energy's slope in the pressure, where 1 Å³ is 6.24 meV/GPa. It's the crystal's change of volume at a fixed number of sites. An atom's listed neighbours are only its nearest, and may leave out bonds that are over about a tenth longer. A charged defect's values depend on where its electrons go, and have the Fermi level tied to the valence band's top unless they name the conduction band. Where a strain splits either edge, dipoles and slopes take its mean, while the series takes the highest valence state and the lowest conduction one. Germanium's gap and conduction edge are taken at L, as in the real crystal, though a method can put Γ lower. Under biaxial strain the crystal is a film on the named plane with a free face, and under uniaxial stress a bar along the named direction with free sides, both by linear elasticity. Slopes are for the printed orientation under each equivalent plane or direction. The series takes at each sign the one that lowers the energy most, as if the defect could turn.", "notes": ["In this host relaxation volumes, and the slopes that follow from them, depend on the supercell's size. In r²SCAN a larger supercell changed 9 of 13 tested states' relaxation volumes in this host by 12 to 36%."], "host_crystal": {"space_group": "Fd-3m", "a_b_c_Å": {"HSE06": [5.686, 5.686, 5.686], "DD-r²SCAN": [5.667, 5.667, 5.667], "r²SCAN": [5.676, 5.676, 5.676]}, "volume_per_atom_Å3": {"HSE06": 22.98, "DD-r²SCAN": 22.75, "r²SCAN": 22.86}, "bulk_modulus_GPa": {"HSE06": 72, "DD-r²SCAN": 74, "r²SCAN": 72}, "elastic_constants_in_HSE06_GPa": {"C11": 128, "C12": 44, "C44": 68}, "band_gap_eV": {"HSE06": 0.74, "DD-r²SCAN": 0.67, "r²SCAN": 0.43}, "gap_under_pressure_meV_per_GPa": {"HSE06": 51.2, "DD-r²SCAN": 48.4, "r²SCAN": 46.5}, "dipole_to_add_per_unit_charge_for_the_conduction_band_in_HSE06_eV": [3.7, 3.7, 3.7, 0.0, 0.0, 0.0]}, "states": [{"charge": 1, "net_spin_μB": 0, "structure_in_HSE06": {"point_group_within_0.04_Å": "2", "in_words": "One O lies between the sites, with 1 H at 0.97 Å and 2 Ge at 1.90 Å. One H lies between the sites, with 1 O at 0.97 Å. The host's other largest moves are Ge by 0.60 Å and Ge by 0.60 Å.", "nearest_atoms_Å": ["H 0.34 -0.34 0.00", "O -0.34 0.34 0.00", "Ge -1.77 -0.34 -1.06", "Ge 0.34 1.77 1.06"]}, "Bader_charges_and_volumes_in_HSE06": "O -1.30 e and 14.4 Å³; H +0.58 e and 2.2 Å³", "elastic_dipole_eV": {"HSE06": [8.6, 8.6, 9.0, 3.9, 3.9, 4.3], "DD-r²SCAN": [8.8, 8.8, 9.2, 4.0, 4.0, 4.4], "r²SCAN": [8.7, 8.7, 9.1, 3.9, 3.9, 4.3]}, "relaxation_volume_Å3": {"HSE06": 19.3, "DD-r²SCAN": 19.5, "r²SCAN": 19.8}, "relaxation_volume_with_the_Fermi_level_at_the_conduction_band_Å3": {"HSE06": 27.5, "DD-r²SCAN": 27.2, "r²SCAN": 27.3}, "slopes_of_the_formation_energy": {"meV_per_%_of_biaxial_strain": {"(0 0 1)": {"HSE06": -109, "DD-r²SCAN": -112, "r²SCAN": -111}, "(0 1 0), (1 0 0)": {"HSE06": -116, "DD-r²SCAN": -119, "r²SCAN": -118}}, "meV_per_%_of_strain_under_uniaxial_stress": {"[1 1 0], [0 1 1], [1 0 1]": {"HSE06": -97, "DD-r²SCAN": -99, "r²SCAN": -98}, "[1 -1 0]": {"HSE06": -9, "DD-r²SCAN": -10, "r²SCAN": -11}, "[1 0 -1], [0 1 -1]": {"HSE06": -17, "DD-r²SCAN": -17, "r²SCAN": -18}}}}], "agreement_of_the_methods": "Each of the defect's volumes and slopes has 3 methods. Of the 7 that aren't close to zero, they agree on every sign, and their range is a median 3% of the largest size.", "series_in_HSE06": {"hydrostatic_pressure": {"volume_change_%": [-1.5, 0.0, 1.5], "pressure_GPa": [1.12, 0.0, -1.04], "band_gap_eV": [0.796, 0.74, 0.686], "charge_+1": {"change_in_formation_energy_meV": [133, 0, -128], "the_same_at_the_conduction_band_meV": [189, 0, -182], "mean_distance_from_O_to_its_1_nearest_H_Å": [0.97, 0.969, 0.969], "mean_distance_from_H_to_its_1_nearest_O_Å": [0.97, 0.969, 0.969]}}, "biaxial_strain_on_(0 0 1)_unless_another_is_named": {"strain_%": [-2.0, -1.0, 0.0, 1.0, 2.0], "stress_GPa": [-3.05, -1.47, 0.0, 1.36, 2.62], "volume_change_per_unit_strain": 1.3, "band_gap_eV": [0.714, 0.735, 0.74, 0.598, 0.45], "rise_of_the_valence_top_beyond_its_mean_slope_meV": [102, 49, 0, 90, 178], "what_spin–orbit_coupling_would_add_to_that_rise_meV": [1, 1, 0, -35, -53], "charge_+1": {"plane": ["(0 0 1)", "(0 0 1)", null, "(0 1 0)", "(0 1 0)"], "change_in_formation_energy_meV": [319, 157, 0, -25, -52], "the_same_at_the_conduction_band_meV": [293, 152, 0, -167, -342], "mean_distance_from_O_to_its_1_nearest_H_Å": [0.97, 0.97, 0.969, 0.969, 0.969], "mean_distance_from_H_to_its_1_nearest_O_Å": [0.97, 0.97, 0.969, 0.969, 0.969]}}, "uniaxial_stress_along_[1 1 0]_unless_another_is_named": {"strain_%": [-1.0, 0.0, 1.0], "stress_GPa": [-1.42, 0.0, 1.35], "volume_change_per_unit_strain": 0.64, "band_gap_eV": [0.639, 0.74, 0.615], "rise_of_the_valence_top_beyond_its_mean_slope_meV": [68, 0, 43], "what_spin–orbit_coupling_would_add_to_that_rise_meV": [-26, 0, -11], "charge_+1": {"direction": ["[1 -1 0]", null, "[1 1 0]"], "change_in_formation_energy_meV": [77, 0, -54], "the_same_at_the_conduction_band_meV": [-24, 0, -179], "mean_distance_from_O_to_its_1_nearest_H_Å": [0.97, 0.969, 0.969], "mean_distance_from_H_to_its_1_nearest_O_Å": [0.97, 0.969, 0.969]}}}, "run_times": ["HSE06 relaxation and search for lower states of the perfect supercell, in the DFT code (256 atoms): 115 s on one H200.", "HSE06 relaxation and search for lower states, in the DFT code (258 atoms): 136 s on one H200.", "HSE06 relaxations and searches for lower states under strain of the perfect supercell, in the DFT code, 2 runs (256 atoms): 223 to 445 s each on one H100.", "HSE06 relaxations and searches for lower states under strain of the perfect supercell, in the DFT code, 3 runs (256 atoms): 217 to 415 s each on one H200.", "HSE06 relaxations and searches for lower states under strain, in the DFT code (258 atoms): 1,007 s on one H200.", "DD-r²SCAN relaxation and search for lower states of the perfect supercell, in the DFT code (256 atoms): 132 s on one H200.", "DD-r²SCAN relaxation and search for lower states, in the DFT code (258 atoms): 160 s on one H100.", "r²SCAN relaxation and search for lower states of the perfect supercell, in the DFT code (256 atoms): 295 s on 32 vCPUs (AMD EPYC).", "r²SCAN relaxation and search for lower states, in the DFT code (258 atoms): 402 s on 32 vCPUs (AMD EPYC)."]}